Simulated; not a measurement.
{"material": "P6₃/mmc BN(0001) on P4₂/mnm FeF₂(110)", "family": "junctions of semiconductors and insulators", "design": {"substrate": "FeF2", "film": "BN", "fit": 1}, "method": "One abrupt interface between two stoichiometric slabs in vacuum, at 0 K, with the film strained to the substrate. Indices are on the axes of each space group's standard setting. Each crystal was relaxed beforehand in r²SCAN+rVV10 in VASP. The learned potential PET-MAD ranked its faces and endings, and with D3 chose the arrangement, and but for magnetic metals and some other magnets set the film's thinning and inner displacements and each slab's far face, which DFT holds as they are. r²SCAN+rVV10 in our DFT code (PAW, 480 eV, dipole correction) relaxed up to 6 Å on each side of the interface, and the same atoms of each slab alone, for up to three pairs of endings. The values are those of the pair with the highest work of separation less the cost of its two cuts, which is the potential's less what the bare slabs gain in DFT. Band edges are those of the unstrained bulk crystals in HSE06, plus any spin–orbit shift from r²SCAN in VASP, lined up by the atoms' potentials in each slab's middle, and followed to the interface along any field there.", "check_against_measurements": {"summary": "The valence offsets were compared with published measurements on 103 pairs, whatever face was measured, and the conduction offsets on 40, many of them derived from measured gaps. They were 0.91 and 0.93 eV off (root mean square). Half of the valence offsets were within 0.38 eV, but 19 missed by over 1 eV, and the worst by 3.9 eV. Sorted afterwards, those with a face that is said to be made neutral by a partly filled plane, or with a warning of a field, did no better than predicting no change, and those with a gap of over 6 eV were about 1.2 eV off. The work and the dipole are unchecked. About a fifth of the library was added after this comparison: most of its magnets, ordered alloys and semimetals, every crystal of over 24 atoms, and those with Pr, Nd or a noble gas.", "properties": {"valence offset": {"bar": "missed, with a mean error in a change of 0.92 eV, against a bar of 0.35 and 1.76 for predicting no change", "least_change_taken_as_resolved": "0.95 eV"}, "conduction offset": {"bar": "missed, with a mean error in a change of 0.70 eV, against a bar of 0.35 and 1.42 for predicting no change", "least_change_taken_as_resolved": "0.95 eV"}}}, "warnings": ["HSE06 can miss a magnet's gap by over 1 eV. It makes those of iron(III)'s and chromium(III)'s oxides too wide, and those of manganese(II)'s compounds too narrow.", "Nothing tests how far the two crystals would react in time, or whether this interface could be grown. Other faces, endings or oxygen contents can give very different values."], "caution": "Some of these results are doubtful; see the notes after them.", "substrate": {"formula": "FeF2", "space_group": "P4_2/mnm", "lattice_lengths_A": [4.618, 4.618, 3.331], "face": "(110)", "cells_in_the_ending": 1, "outer_planes_before_relaxing": "F, Fe₂F₂ at 1.3 Å, F at 2.6 Å", "on_the_relaxed_bare_face": "each element's outermost atom lies at a depth of 0.0 Å for F and 1.1 Å for Fe", "space_group_note": "The group is that without the spins. The cell was relaxed in a magnetic order of lower symmetry.", "hse06_gap_eV": 3.71, "r2scan_rvv10_gap_without_spin_orbit_coupling_eV": 1.29, "spin_orbit_coupling_included": false, "bare_ionisation_energy_eV": 6.26, "bare_electron_affinity_eV": 2.55}, "film": {"formula": "BN", "space_group": "P6_3/mmc", "lattice_lengths_A": [2.502, 2.502, 6.471], "face": "(0001)", "cells_in_the_ending": 1, "outer_planes_before_relaxing": "BN, BN at 3.2 Å", "on_the_relaxed_bare_face": "each element's outermost atom lies at a depth of 0.0 Å for B and 0.0 Å for N", "note": "The lattice lengths are the unstrained crystal's, and the bare levels the strained film's.", "hse06_gap_eV": 5.52, "r2scan_rvv10_gap_without_spin_orbit_coupling_eV": 4.72, "spin_orbit_coupling_included": false, "bare_ionisation_energy_eV": 6.64, "bare_electron_affinity_eV": 1.13}, "fit": "12 cells of BN(0001) on 3 of FeF₂(110), with [11-20] along [1-11], in 65.3 Å² and 270 atoms; the film is strained by +3.4% and −3.0% in the plane and +0.6% along its normal", "values": {"valence_offset_eV": -0.67, "conduction_offset_eV": 1.13, "work_of_separation_J_per_m2": 0.32, "shortest_distance_across_A": 2.52, "interface_dipole_eV": -0.29, "alignment": "straddling (type I), with the lower conduction edge in FeF₂ and the higher valence edge in FeF₂"}, "standard_errors": {}, "definitions": {"valence_offset_eV": "The film's valence edge less the substrate's.", "conduction_offset_eV": "The film's conduction edge less the substrate's.", "work_of_separation_J_per_m2": "The energy to part the interface into two relaxed slabs, with the film still strained.", "shortest_distance_across_A": "The shortest distance between an atom of the substrate and one of the film.", "interface_dipole_eV": "How far joining raises the film's levels against the substrate's, from where a common vacuum level puts them."}, "search": ["the learned potential PET-MAD, with D3's dispersion, relaxed 32 placings, and has a work of separation of 0.44 J/m² for this one", "FeF₂ ends, before relaxing and in one cell of its face, in F, Fe₂F₂ at 1.3 Å, F at 2.6 Å", "BN ends, before relaxing and in one cell of its face, in BN, BN at 3.2 Å", "the potential has no spin, and was given Zn in place of Fe"], "other_endings": [], "bonding": "shortest distance across 2.52 Å (B–F, the film's atom first); contacts within 1.17 times their covalent radii and 0.7 Å of both atoms' shortest: none", "magnetism": ["bulk FeF₂ is antiferromagnetic, with 3.7 µB on Fe, which came lowest from 7 collinear starts in VASP's r²SCAN before it was relaxed; longer and non-collinear orders weren't tried, and the real crystal's may differ", "in our DFT code's spheres, which differ from VASP's, its magnetic atoms nearest the interface have 3.3 to 3.4 µB on Fe, against 3.3 to 3.4 µB on Fe at the bare face; inside the slab they have 3.4 µB on Fe", "FeF₂'s cells are counted as magnetic ones, and its slab's moments needn't cancel", "with spins started as in the bulk, the joined cell has −0.3 µB, and its parts −0.3"], "moments_of_the_structures_atoms_bohr_magnetons": [-0.11, 3.32, -3.4, 0.03, 0.03, 0.01, 0.02, 3.37, -3.39, 0.0, 0.0, -0.01, -0.01, 3.38, -3.38, 0.01, 0.01, -0.0, -0.0, 3.38, -3.38, 0.0, 0.0, -0.01, -0.0, 3.38, -3.38, 0.0, 0.0, -0.01, -0.01, 3.37, -3.37, 0.0, 0.0, -0.02, 0.01, 3.37, -3.36, 0.05, 0.05, -0.1, -0.11, 3.32, -3.4, 0.03, 0.03, 0.01, 0.02, 3.37, -3.39, 0.0, 0.0, -0.01, -0.01, 3.38, -3.38, 0.01, 0.01, -0.0, -0.0, 3.38, -3.38, 0.0, 0.0, -0.01, -0.0, 3.38, -3.38, 0.0, 0.0, -0.01, -0.01, 3.36, -3.37, 0.0, 0.0, 0.02, 0.01, 3.32, -3.43, 0.01, 0.01, -0.1, -0.11, 3.32, -3.4, 0.03, 0.03, 0.01, 0.02, 3.37, -3.39, 0.0, 0.0, -0.01, -0.01, 3.38, -3.38, 0.01, 0.01, -0.0, -0.0, 3.38, -3.38, 0.0, 0.0, -0.01, -0.0, 3.38, -3.38, 0.0, 0.0, -0.01, -0.01, 3.37, -3.37, 0.0, 0.0, 0.02, 0.01, 3.32, -3.42, 0.02, 0.02, -0.1, -0.0, 0.0, 0.0, 0.0, 0.0, -0.0, 0.0, 0.0, -0.0, 0.0, 0.0, -0.0, 0.0, -0.0, 0.0, 0.0, 0.0, -0.0, -0.0, 0.0, -0.0, 0.0, 0.0, 0.0, -0.0, 0.0, 0.0, 0.0, -0.0, 0.0, -0.0, 0.0, 0.0, 0.0, 0.0, -0.0, 0.0, 0.0, -0.0, -0.0, -0.0, 0.0, 0.0, 0.0, -0.0, 0.0, 0.0, -0.0, 0.0, -0.0, -0.0, 0.0, -0.0, -0.0, -0.0, 0.0, -0.0, 0.0, -0.0, -0.0, -0.0, -0.0, -0.0, 0.0, 0.0, 0.0, -0.0, 0.0, -0.0, -0.0, 0.0, -0.0, 0.0, -0.0, -0.0, -0.0, -0.0, 0.0, -0.0, 0.0, -0.0, 0.0, 0.0, 0.0, -0.0, 0.0, 0.0, -0.0, -0.0, 0.0, 0.0, -0.0, 0.0, 0.0, -0.0, -0.0, -0.0, 0.0, 0.0, -0.0, 0.0, -0.0, -0.0, 0.0, -0.0, -0.0, -0.0, 0.0, -0.0, -0.0, -0.0, 0.0, 0.0, -0.0, -0.0, 0.0, -0.0, 0.0, -0.0, -0.0, -0.0, 0.0, 0.0, 0.0, -0.0, 0.0, 0.0, -0.0, -0.0, 0.0, 0.0, -0.0, -0.0, -0.0, 0.0, 0.0, -0.0, 0.0, 0.0, 0.0, -0.0, 0.0, 0.0, 0.0], "structure": {"cell_A": [[3.331, 6.531, 0.0], [-6.661, 6.531, 0.0], [0.0, 0.0, 56.0]], "symbols": "F Fe Fe F F F F Fe Fe F F F F Fe Fe F F F F Fe Fe F F F F Fe Fe F F F F Fe Fe F F F F Fe Fe F F F F Fe Fe F F F F Fe Fe F F F F Fe Fe F F F F Fe Fe F F F F Fe Fe F F F F Fe Fe F F F F Fe Fe F F F F Fe Fe F F F F Fe Fe F F F F Fe Fe F F F F Fe Fe F F F F Fe Fe F F F F Fe Fe F F F F Fe Fe F F F B N B N B N B N B N B N B N B N B N B N B N B N B N B N B N B N B N B N B N B N B N B N B N B N B N B N B N B N B N B N B N B N B N B N B N B N B N B N B N B N B N B N B N B N B N B N B N B N B N B N B N B N B N B N B N B N B N B N B N B N B N B N B N B N B N B N B N B N B N B N B N B N", "substrate_atoms": 126, "positions_from_the_learned_potential_A": [[-3.31, 9.79, 7.44], [-3.32, 6.53, 8.75], [-1.65, 9.8, 8.5], [-4.99, 5.33, 8.55], [-1.66, 7.73, 8.56], [-3.33, 9.81, 9.94], [-3.33, 6.53, 10.69], [-3.33, 9.8, 11.89], [-1.66, 6.53, 11.97], [-1.67, 8.5, 11.93], [-1.67, 11.09, 11.93], [-3.33, 6.53, 13.2], [-3.33, 9.8, 13.87], [-3.33, 6.53, 15.17], [-1.67, 9.8, 15.17], [-5.0, 5.23, 15.17], [-1.67, 7.83, 15.17], [-3.33, 9.8, 16.47], [-3.33, 6.53, 17.14], [-3.33, 9.8, 18.43], [-1.67, 6.53, 18.43], [-1.67, 8.5, 18.43], [-1.67, 11.09, 18.43], [-3.33, 6.53, 19.73], [-3.33, 9.8, 20.4], [-3.33, 6.53, 21.7], [-1.67, 9.8, 21.7], [-5.0, 5.23, 21.7], [-1.67, 7.83, 21.7], [-3.33, 9.8, 23.0], [-3.33, 6.53, 23.67], [-3.33, 9.8, 24.95], [-1.66, 6.53, 24.87], [-1.67, 8.5, 24.97], [-1.67, 11.09, 24.97], [-3.33, 6.53, 26.19], [-3.33, 9.79, 26.93], [-3.33, 6.53, 28.11], [-1.67, 9.79, 28.28], [-4.99, 5.32, 28.37], [-1.67, 7.73, 28.38], [-3.34, 9.81, 29.39], [0.02, 3.26, 7.44], [-6.65, 6.53, 8.75], [-4.98, 9.8, 8.5], [1.68, 5.33, 8.55], [-4.99, 7.73, 8.56], [-0.0, 3.27, 9.94], [-3.33, 13.06, 10.69], [-0.0, 3.27, 11.89], [-4.99, 6.53, 11.97], [-5.0, 8.5, 11.93], [1.66, 4.56, 11.93], [0.0, 0.0, 13.2], [-0.0, 3.27, 13.87], [0.0, 0.0, 15.17], [1.67, 3.27, 15.17], [1.67, 5.23, 15.17], [-5.0, 7.83, 15.17], [-0.0, 3.27, 16.47], [0.0, 0.0, 17.14], [-0.0, 3.27, 18.43], [-5.0, 6.53, 18.43], [-5.0, 8.5, 18.43], [1.67, 4.56, 18.43], [0.0, 0.0, 19.73], [-0.0, 3.27, 20.4], [0.0, 0.0, 21.7], [1.67, 3.27, 21.7], [1.67, 5.23, 21.7], [-5.0, 7.83, 21.7], [-0.0, 3.27, 23.0], [0.0, 0.0, 23.67], [-0.0, 3.26, 24.95], [-5.0, 6.53, 24.87], [-5.0, 8.5, 24.98], [1.66, 4.56, 24.97], [-3.33, 13.06, 26.19], [0.0, 3.27, 26.93], [-3.33, 13.06, 28.11], [-4.99, 9.79, 28.28], [1.66, 5.32, 28.37], [-4.99, 7.73, 28.36], [0.0, 3.23, 29.39], [-3.31, 3.26, 7.44], [0.01, 6.53, 8.75], [-1.65, 3.27, 8.5], [-1.66, 5.33, 8.55], [1.67, 7.73, 8.56], [-3.33, 3.27, 9.94], [0.0, 6.53, 10.69], [-0.0, 9.8, 11.89], [1.67, 6.53, 11.97], [-1.67, 1.97, 11.93], [-1.67, 4.56, 11.93], [-0.0, 6.53, 13.2], [0.0, 9.8, 13.87], [-0.0, 6.53, 15.17], [-1.67, 3.27, 15.17], [-1.67, 5.23, 15.17], [1.67, 7.83, 15.17], [0.0, 9.8, 16.47], [-0.0, 6.53, 17.14], [0.0, 9.8, 18.43], [1.67, 6.53, 18.43], [-1.67, 1.97, 18.43], [-1.67, 4.56, 18.43], [-0.0, 6.53, 19.73], [0.0, 9.8, 20.4], [-0.0, 6.53, 21.7], [-1.67, 3.27, 21.7], [-1.67, 5.23, 21.7], [1.67, 7.83, 21.7], [0.0, 9.8, 23.0], [-0.0, 6.53, 23.67], [-0.0, 9.8, 24.95], [1.66, 6.53, 24.87], [-1.66, 1.97, 24.98], [-1.67, 4.56, 24.97], [-0.0, 6.53, 26.2], [-0.0, 9.79, 26.92], [-0.0, 6.53, 28.12], [-1.66, 3.26, 28.28], [-1.66, 5.32, 28.36], [1.66, 7.73, 28.36], [0.0, 9.79, 29.38], [-2.59, 4.46, 48.56], [-2.48, 3.02, 48.56], [-2.53, 3.0, 45.21], [-2.64, 4.45, 45.21], [-2.62, 4.47, 41.85], [-2.51, 3.02, 41.85], [-2.51, 3.02, 38.59], [-2.62, 4.47, 38.59], [-2.59, 4.49, 35.23], [-2.48, 3.04, 35.23], [-2.51, 3.03, 31.91], [-2.62, 4.48, 31.92], [-3.97, 6.64, 48.56], [-3.86, 5.19, 48.56], [-3.92, 5.18, 45.21], [-4.03, 6.63, 45.21], [-4.01, 6.65, 41.85], [-3.9, 5.2, 41.85], [-3.9, 5.2, 38.59], [-4.01, 6.64, 38.59], [-3.98, 6.66, 35.23], [-3.87, 5.22, 35.23], [-3.9, 5.2, 31.88], [-4.01, 6.65, 31.83], [-5.36, 8.82, 48.56], [-5.25, 7.37, 48.56], [-5.31, 7.36, 45.21], [-5.42, 8.8, 45.21], [-5.4, 8.82, 41.85], [-5.29, 7.37, 41.85], [-5.29, 7.37, 38.59], [-5.4, 8.82, 38.59], [-5.37, 8.84, 35.23], [-5.26, 7.39, 35.23], [-5.28, 7.39, 31.83], [-5.39, 8.83, 31.87], [-0.09, 4.46, 48.56], [0.02, 3.02, 48.56], [-0.03, 3.0, 45.21], [-0.14, 4.45, 45.21], [-0.12, 4.47, 41.85], [-0.01, 3.02, 41.85], [-0.01, 3.02, 38.59], [-0.12, 4.47, 38.59], [-0.1, 4.49, 35.23], [0.01, 3.04, 35.23], [-0.01, 3.03, 31.85], [-0.12, 4.48, 31.93], [-0.36, 8.82, 48.56], [-0.26, 7.37, 48.56], [-0.31, 7.36, 45.21], [-0.42, 8.8, 45.21], [-0.4, 8.82, 41.85], [-0.29, 7.37, 41.85], [-0.29, 7.37, 38.59], [-0.4, 8.82, 38.59], [-0.37, 8.84, 35.23], [-0.26, 7.39, 35.24], [-0.29, 7.39, 31.94], [-0.4, 8.83, 32.0], [-1.75, 10.99, 48.56], [-1.64, 9.55, 48.56], [-1.7, 9.54, 45.21], [-1.81, 10.98, 45.21], [-1.79, 11.0, 41.85], [-1.68, 9.55, 41.85], [-1.68, 9.55, 38.59], [-1.79, 11.0, 38.59], [-1.76, 11.02, 35.23], [-1.65, 9.57, 35.24], [-1.68, 9.56, 31.97], [-1.79, 11.01, 31.92], [-6.47, 6.64, 48.56], [-3.03, 11.73, 48.56], [-3.08, 11.71, 45.21], [-6.53, 6.63, 45.21], [-6.51, 6.65, 41.85], [-3.06, 11.73, 41.85], [-3.07, 11.73, 38.59], [-6.51, 6.64, 38.59], [-6.48, 6.66, 35.23], [-3.04, 11.75, 35.23], [-3.07, 11.73, 31.88], [-6.51, 6.65, 31.81], [-1.2, 2.29, 48.56], [2.24, 7.37, 48.56], [2.19, 7.36, 45.21], [-1.25, 2.27, 45.21], [-1.23, 2.29, 41.85], [2.21, 7.37, 41.85], [2.21, 7.37, 38.59], [-1.24, 2.29, 38.59], [-1.21, 2.31, 35.22], [2.23, 7.39, 35.23], [2.2, 7.39, 31.86], [-1.24, 2.3, 31.88], [-1.48, 6.64, 48.56], [-1.37, 5.19, 48.56], [-1.42, 5.18, 45.21], [-1.53, 6.63, 45.21], [-1.51, 6.65, 41.85], [-1.4, 5.2, 41.85], [-1.4, 5.2, 38.59], [-1.51, 6.64, 38.59], [-1.48, 6.66, 35.23], [-1.37, 5.22, 35.23], [-1.4, 5.2, 31.91], [-1.51, 6.65, 31.91], [-2.86, 8.82, 48.56], [-2.75, 7.37, 48.56], [-2.81, 7.36, 45.21], [-2.92, 8.8, 45.21], [-2.9, 8.82, 41.85], [-2.79, 7.37, 41.85], [-2.79, 7.37, 38.59], [-2.9, 8.82, 38.59], [-2.87, 8.84, 35.23], [-2.76, 7.39, 35.24], [-2.79, 7.39, 31.92], [-2.9, 8.83, 32.0], [-4.25, 10.99, 48.56], [-4.14, 9.55, 48.56], [-4.2, 9.54, 45.21], [-4.31, 10.98, 45.21], [-4.29, 11.0, 41.85], [-4.18, 9.55, 41.85], [-4.18, 9.55, 38.59], [-4.29, 11.0, 38.59], [-4.26, 11.02, 35.23], [-4.15, 9.57, 35.23], [-4.17, 9.56, 31.92], [-4.29, 11.01, 31.95], [1.02, 6.64, 48.56], [1.13, 5.19, 48.56], [1.08, 5.18, 45.21], [0.97, 6.63, 45.21], [0.99, 6.65, 41.85], [1.1, 5.2, 41.85], [1.1, 5.2, 38.59], [0.99, 6.64, 38.59], [1.01, 6.66, 35.23], [1.12, 5.22, 35.23], [1.1, 5.2, 31.92], [0.99, 6.66, 31.9]], "relaxed_positions_A": [[-3.31, 9.79, 7.44], [-3.32, 6.53, 8.75], [-1.65, 9.8, 8.5], [-4.99, 5.33, 8.55], [-1.66, 7.73, 8.56], [-3.33, 9.81, 9.94], [-3.33, 6.53, 10.69], [-3.33, 9.8, 11.89], [-1.66, 6.53, 11.97], [-1.67, 8.5, 11.93], [-1.67, 11.09, 11.93], [-3.33, 6.53, 13.2], [-3.33, 9.8, 13.87], [-3.33, 6.53, 15.17], [-1.67, 9.8, 15.17], [-5.0, 5.23, 15.17], [-1.67, 7.83, 15.17], [-3.33, 9.8, 16.47], [-3.33, 6.53, 17.14], [-3.33, 9.8, 18.43], [-1.67, 6.53, 18.43], [-1.67, 8.5, 18.43], [-1.67, 11.09, 18.43], [-3.33, 6.53, 19.73], [-3.33, 9.8, 20.4], [-3.33, 6.53, 21.7], [-1.67, 9.8, 21.7], [-5.0, 5.23, 21.7], [-1.67, 7.83, 21.7], [-3.33, 9.8, 23.0], [-3.33, 6.53, 23.67], [-3.32, 9.8, 24.97], [-1.68, 6.54, 24.96], [-1.66, 8.5, 24.94], [-1.67, 11.11, 24.93], [-3.32, 6.55, 26.27], [-3.24, 9.83, 26.93], [-3.34, 6.53, 28.29], [-1.68, 9.81, 28.4], [-4.96, 5.39, 28.53], [-1.71, 7.69, 28.47], [-3.34, 9.84, 29.41], [0.02, 3.26, 7.44], [-6.65, 6.53, 8.75], [-4.98, 9.8, 8.5], [1.68, 5.33, 8.55], [-4.99, 7.73, 8.56], [-0.0, 3.27, 9.94], [-3.33, 13.06, 10.69], [-0.0, 3.27, 11.89], [-4.99, 6.53, 11.97], [-5.0, 8.5, 11.93], [1.66, 4.56, 11.93], [0.0, 0.0, 13.2], [0.0, 3.27, 13.87], [0.0, 0.0, 15.17], [1.67, 3.27, 15.17], [1.67, 5.23, 15.17], [-5.0, 7.83, 15.17], [0.0, 3.27, 16.47], [0.0, 0.0, 17.14], [0.0, 3.27, 18.43], [-5.0, 6.53, 18.43], [-5.0, 8.5, 18.43], [1.67, 4.56, 18.43], [0.0, 0.0, 19.73], [0.0, 3.27, 20.4], [0.0, 0.0, 21.7], [1.67, 3.27, 21.7], [1.67, 5.23, 21.7], [-5.0, 7.83, 21.7], [0.0, 3.27, 23.0], [0.0, 0.0, 23.67], [-0.0, 3.28, 24.97], [-4.98, 6.54, 24.97], [-5.0, 8.51, 24.97], [1.67, 4.58, 24.97], [-3.33, 13.06, 26.29], [-0.02, 3.36, 26.91], [-3.32, 13.09, 28.24], [-5.0, 9.82, 28.28], [1.67, 5.31, 28.36], [-4.98, 7.82, 28.26], [-0.0, 3.14, 29.38], [-3.31, 3.26, 7.44], [0.01, 6.53, 8.75], [-1.65, 3.27, 8.5], [-1.66, 5.33, 8.55], [1.67, 7.73, 8.56], [-3.33, 3.27, 9.94], [0.0, 6.53, 10.69], [-0.0, 9.8, 11.89], [1.67, 6.53, 11.97], [-1.67, 1.97, 11.93], [-1.67, 4.56, 11.93], [0.0, 6.53, 13.2], [0.0, 9.8, 13.87], [0.0, 6.53, 15.17], [-1.67, 3.27, 15.17], [-1.67, 5.23, 15.17], [1.67, 7.83, 15.17], [0.0, 9.8, 16.47], [0.0, 6.53, 17.14], [0.0, 9.8, 18.43], [1.67, 6.53, 18.43], [-1.67, 1.97, 18.43], [-1.67, 4.56, 18.43], [0.0, 6.53, 19.73], [0.0, 9.8, 20.4], [0.0, 6.53, 21.7], [-1.67, 3.27, 21.7], [-1.67, 5.23, 21.7], [1.67, 7.83, 21.7], [0.0, 9.8, 23.0], [0.0, 6.53, 23.67], [-0.01, 9.8, 24.98], [1.67, 6.54, 24.94], [-1.66, 1.96, 24.97], [-1.67, 4.58, 24.94], [-0.0, 6.52, 26.26], [-0.06, 9.81, 26.93], [-0.03, 6.51, 28.2], [-1.67, 3.24, 28.31], [-1.68, 5.27, 28.31], [1.63, 7.73, 28.43], [-0.01, 9.8, 29.39], [-2.65, 4.45, 48.44], [-2.54, 3.0, 48.43], [-2.59, 2.99, 45.09], [-2.7, 4.44, 45.09], [-2.68, 4.45, 41.72], [-2.57, 3.01, 41.72], [-2.58, 3.01, 38.47], [-2.69, 4.45, 38.47], [-2.58, 4.48, 35.21], [-2.47, 3.03, 35.21], [-2.52, 3.02, 31.94], [-2.63, 4.47, 31.93], [-4.04, 6.63, 48.44], [-3.93, 5.18, 48.43], [-3.98, 5.17, 45.09], [-4.09, 6.61, 45.09], [-4.07, 6.63, 41.72], [-3.96, 5.18, 41.72], [-3.96, 5.18, 38.47], [-4.07, 6.63, 38.47], [-3.97, 6.66, 35.21], [-3.86, 5.21, 35.2], [-3.91, 5.19, 31.88], [-4.01, 6.65, 31.81], [-5.42, 8.8, 48.44], [-5.31, 7.36, 48.43], [-5.37, 7.34, 45.09], [-5.48, 8.79, 45.09], [-5.46, 8.81, 41.72], [-5.35, 7.36, 41.72], [-5.35, 7.36, 38.47], [-5.46, 8.81, 38.47], [-5.36, 8.84, 35.2], [-5.24, 7.39, 35.2], [-5.29, 7.38, 31.82], [-5.4, 8.82, 31.9], [-0.15, 4.45, 48.44], [-0.04, 3.0, 48.43], [-0.09, 2.99, 45.09], [-0.2, 4.44, 45.09], [-0.18, 4.45, 41.72], [-0.07, 3.01, 41.72], [-0.08, 3.01, 38.47], [-0.19, 4.45, 38.47], [-0.08, 4.48, 35.21], [0.03, 3.04, 35.2], [-0.02, 3.02, 31.89], [-0.14, 4.47, 31.96], [-0.43, 8.8, 48.44], [-0.32, 7.36, 48.43], [-0.37, 7.34, 45.09], [-0.48, 8.79, 45.09], [-0.46, 8.81, 41.72], [-0.35, 7.36, 41.72], [-0.35, 7.36, 38.47], [-0.47, 8.81, 38.47], [-0.36, 8.84, 35.21], [-0.25, 7.39, 35.21], [-0.3, 7.39, 31.96], [-0.41, 8.82, 32.02], [-1.82, 10.98, 48.44], [-1.71, 9.53, 48.43], [-1.76, 9.52, 45.09], [-1.87, 10.97, 45.09], [-1.85, 10.99, 41.72], [-1.74, 9.54, 41.72], [-1.74, 9.54, 38.47], [-1.85, 10.98, 38.47], [-1.75, 11.01, 35.21], [-1.64, 9.57, 35.21], [-1.69, 9.55, 32.0], [-1.8, 11.0, 31.92], [-6.53, 6.63, 48.44], [-3.09, 11.71, 48.43], [-3.15, 11.7, 45.09], [-6.59, 6.61, 45.09], [-6.57, 6.63, 41.72], [-3.13, 11.72, 41.72], [-3.13, 11.71, 38.47], [-6.57, 6.63, 38.47], [-6.47, 6.66, 35.2], [-3.02, 11.74, 35.2], [-3.08, 11.72, 31.88], [-6.52, 6.65, 31.76], [-1.26, 2.27, 48.44], [2.18, 7.36, 48.43], [2.13, 7.34, 45.09], [-1.32, 2.26, 45.09], [-1.29, 2.28, 41.72], [2.15, 7.36, 41.72], [2.14, 7.36, 38.47], [-1.3, 2.28, 38.47], [-1.19, 2.3, 35.2], [2.25, 7.39, 35.2], [2.2, 7.39, 31.85], [-1.24, 2.3, 31.89], [-1.54, 6.63, 48.44], [-1.43, 5.18, 48.43], [-1.48, 5.17, 45.09], [-1.59, 6.61, 45.09], [-1.57, 6.63, 41.72], [-1.46, 5.18, 41.72], [-1.46, 5.18, 38.47], [-1.58, 6.63, 38.47], [-1.47, 6.66, 35.21], [-1.36, 5.21, 35.21], [-1.41, 5.2, 31.94], [-1.52, 6.65, 31.93], [-2.93, 8.8, 48.44], [-2.82, 7.36, 48.43], [-2.87, 7.34, 45.09], [-2.98, 8.79, 45.09], [-2.96, 8.81, 41.72], [-2.85, 7.36, 41.72], [-2.85, 7.36, 38.47], [-2.96, 8.81, 38.47], [-2.86, 8.84, 35.21], [-2.75, 7.39, 35.21], [-2.79, 7.38, 31.93], [-2.91, 8.82, 32.02], [-4.31, 10.98, 48.44], [-4.2, 9.53, 48.43], [-4.26, 9.52, 45.09], [-4.37, 10.97, 45.09], [-4.35, 10.99, 41.72], [-4.24, 9.54, 41.72], [-4.24, 9.54, 38.47], [-4.35, 10.98, 38.47], [-4.25, 11.01, 35.21], [-4.14, 9.57, 35.21], [-4.18, 9.55, 31.96], [-4.3, 11.0, 31.97], [0.96, 6.63, 48.44], [1.07, 5.18, 48.43], [1.02, 5.17, 45.09], [0.91, 6.61, 45.09], [0.93, 6.63, 41.72], [1.04, 5.18, 41.72], [1.03, 5.18, 38.47], [0.92, 6.63, 38.47], [1.03, 6.66, 35.21], [1.14, 5.21, 35.21], [1.08, 5.19, 31.94], [0.98, 6.65, 31.9]], "largest_force_eV_per_A": 0.143}, "notes_on_the_results": {"warnings": ["The slab of FeF₂ carries a field, by which its levels are put 0.19 eV higher at the interface than in its middle. The values are less sure for that.", "Alone, the slab of FeF₂ has states deep in its gap, as a face that isn't fully reconstructed does. Its bare levels, the dipole and the work may therefore be far from a real surface's, and so may the line-up where the crystals hardly bond.", "FeF₂'s d shells can be filled in several ways of nearly equal energy, and no lower one was sought, in the bulk or in a slab. Its gap and the work are less sure for that.", "Relaxation hadn't settled in the joined cell (0.14 eV/Å)."]}, "run_times": ["structure search with the learned potential PET-MAD and D3 (270 atoms): 1,109 s on 16 vCPUs (AMD EPYC).", "r²SCAN+rVV10 potentials and edges of a bulk crystal in our DFT code, 2 runs (4 to 6 atoms): 3 to 6 s each on 16 vCPUs (AMD EPYC).", "HSE06 band edges of a bulk crystal in our DFT code, 2 runs (4 to 6 atoms): 4 to 11 s each on 16 vCPUs (AMD EPYC).", "r²SCAN+rVV10 relaxation of a slab in our DFT code, 5 runs (126 to 270 atoms): 37 to 7,817 s each on 16 vCPUs (Intel Xeon).", "r²SCAN+rVV10 single point of a slab in our DFT code, 2 runs (126 to 270 atoms): 476 to 1,499 s each on 60 vCPUs (Intel Xeon).", "r²SCAN+rVV10 single point of a slab in our DFT code (144 atoms): 139 s on 16 vCPUs (Intel Xeon)."]}